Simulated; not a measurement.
{"material": "amorphous Si₈₄Ti₁₀Sc₆ oxynitride with 10% N", "family": "silicate, aluminate and oxynitride glasses", "design": {"Al": 0, "Mg": 0, "Sr": 0, "La": 0, "Y": 0, "Sc": 6, "Ta": 0, "Ti": 10, "nitrogen": 10}, "nominal_atomic_percent": {"Si": 29.2, "Ti": 3.48, "Sc": 2.09, "O": 58.71, "N": 6.52}, "method": "One small cell of this glass, which a learned potential quenched from the melt. r²SCAN in the DFT code relaxed the atoms without spin, in a cell whose volume the potential had set, and HSE06 was run on the result. A gap lies between a cell's highest filled and lowest empty levels at Γ, so tail and defect states count. The formation energy is from the elements' crystals and O₂ and N₂ molecules, with no correction. The quench is many orders of magnitude faster than any real melt's, and the glass has no hydrogen or pores, so a deposited film may be denser or lighter. This composition may crystallise, unmix or lose nitrogen when it is really melted.", "check_against_measurements": "None of these values has been checked against measurements.", "atoms_in_the_cell": {"N": 5, "O": 48, "Sc": 1, "Si": 24, "Ti": 3}, "shows_crystalline_order": false, "formation_energy_ev_per_atom": -2.728, "r2scan_gap_ev": 2.423, "hse06_gap_ev": 3.602, "relaxation": {"converged": true, "steps": 11, "energy_change_ev": -0.135, "largest_force_left_ev_per_angstrom": 0.049}, "structure_from_the_learned_potential": {"cubic_cell_side_angstrom": 10.538, "positions_angstrom": {"N": [[0.294, 1.361, 8.682], [2.044, 10.053, 10.078], [9.29, 4.021, 9.107], [9.528, 6.624, 7.947], [5.662, 6.45, 1.359]], "O": [[9.94, 2.626, 1.2], [1.275, 6.693, 6.23], [9.37, 5.832, 5.255], [9.837, 0.28, 6.389], [4.812, 1.951, 8.077], [6.192, 2.397, 0.99], [10.415, 9.655, 4.022], [10.168, 7.178, 3.227], [1.488, 3.822, 10.263], [7.864, 6.064, 10.037], [7.937, 9.592, 5.191], [2.888, 6.021, 0.377], [3.582, 8.853, 5.34], [5.981, 8.21, 6.101], [7.284, 8.428, 0.154], [7.626, 2.028, 9.265], [3.934, 4.292, 7.617], [9.375, 4.764, 2.735], [7.86, 8.822, 7.809], [3.64, 0.728, 5.699], [8.946, 2.572, 6.985], [5.177, 7.102, 9.664], [0.112, 6.016, 10.357], [6.422, 0.217, 7.036], [5.074, 2.966, 5.671], [5.844, 4.503, 3.213], [1.769, 9.999, 7.267], [5.756, 0.312, 9.762], [5.039, 7.192, 3.843], [3.151, 10.534, 2.106], [8.107, 2.553, 3.144], [3.698, 8.359, 1.168], [4.041, 6.39, 6.174], [1.188, 8.805, 1.867], [2.811, 2.504, 4.127], [7.871, 0.406, 0.714], [7.556, 6.505, 3.417], [6.675, 3.826, 7.644], [9.054, 9.063, 1.902], [0.964, 2.157, 6.132], [0.232, 2.859, 3.748], [1.931, 5.752, 8.489], [5.206, 1.473, 3.597], [9.879, 8.31, 6.266], [4.224, 9.829, 7.823], [1.827, 4.426, 5.445], [10.333, 9.222, 8.801], [6.402, 9.543, 2.371]], "Sc": [[4.562, 9.547, 2.914]], "Si": [[4.673, 7.607, 5.413], [8.073, 3.186, 8.219], [4.216, 6.948, 0.484], [10.256, 6.596, 6.368], [7.013, 9.354, 6.522], [4.167, 1.94, 4.791], [1.637, 5.43, 10.024], [5.14, 3.317, 7.273], [9.337, 5.691, 9.393], [9.365, 8.321, 7.944], [1.427, 3.004, 4.835], [6.031, 6.123, 2.981], [1.082, 10.293, 8.801], [5.297, 0.434, 8.217], [10.301, 1.659, 7.07], [6.83, 1.328, 10.464], [7.62, 9.478, 1.336], [9.104, 6.052, 3.64], [3.214, 9.965, 6.553], [10.377, 8.683, 2.693], [6.614, 6.98, 10.527], [9.576, 3.153, 2.697], [9.542, 9.682, 5.346], [2.409, 9.542, 1.031]], "Ti": [[2.629, 5.416, 6.804], [6.334, 2.765, 2.779], [0.008, 2.807, 9.995]]}}, "structure_relaxed_by_dft": {"cubic_cell_side_angstrom": 10.538, "positions_angstrom": {"N": [[0.268, 1.368, 8.669], [2.05, 10.153, 10.105], [9.292, 4.03, 9.096], [9.588, 6.631, 7.939], [5.669, 6.502, 1.359]], "O": [[9.92, 2.631, 1.222], [1.32, 6.688, 6.17], [9.395, 5.825, 5.25], [9.758, 0.255, 6.399], [4.847, 1.968, 8.093], [6.215, 2.422, 0.991], [10.42, 9.67, 4.015], [10.174, 7.186, 3.235], [1.45, 3.782, 10.221], [7.886, 6.105, 10.013], [7.931, 9.524, 5.184], [2.909, 5.965, 0.302], [3.573, 8.832, 5.391], [5.975, 8.185, 6.13], [7.27, 8.46, 0.15], [7.643, 2.042, 9.262], [3.933, 4.324, 7.712], [9.312, 4.786, 2.715], [7.889, 8.798, 7.804], [3.692, 0.737, 5.732], [8.921, 2.577, 6.965], [5.202, 7.082, 9.644], [0.12, 6.005, 10.369], [6.441, 0.197, 7.053], [4.985, 3.038, 5.704], [5.877, 4.54, 3.196], [1.777, 10.031, 7.274], [5.777, 0.321, 9.773], [5.023, 7.214, 3.85], [3.18, 10.432, 2.16], [8.101, 2.548, 3.155], [3.658, 8.311, 1.103], [4.076, 6.327, 6.15], [1.163, 8.805, 1.833], [2.778, 2.454, 4.121], [7.892, 0.43, 0.72], [7.556, 6.566, 3.433], [6.673, 3.849, 7.644], [9.03, 9.068, 1.929], [0.921, 2.093, 6.099], [0.221, 2.925, 3.749], [1.846, 5.7, 8.45], [5.23, 1.587, 3.626], [9.913, 8.309, 6.258], [4.228, 9.846, 7.854], [1.867, 4.346, 5.527], [10.36, 9.22, 8.81], [6.384, 9.554, 2.369]], "Sc": [[4.551, 9.316, 2.833]], "Si": [[4.653, 7.587, 5.443], [8.062, 3.194, 8.202], [4.22, 6.91, 0.436], [10.307, 6.608, 6.347], [7.025, 9.329, 6.532], [4.16, 1.972, 4.804], [1.622, 5.391, 9.993], [5.121, 3.356, 7.304], [9.364, 5.704, 9.383], [9.412, 8.325, 7.93], [1.416, 2.971, 4.842], [6.045, 6.153, 2.98], [1.083, 10.332, 8.815], [5.314, 0.445, 8.226], [10.257, 1.641, 7.065], [6.84, 1.346, 10.467], [7.613, 9.505, 1.337], [9.096, 6.068, 3.653], [3.231, 9.984, 6.579], [10.372, 8.691, 2.687], [6.626, 7.0, 10.509], [9.556, 3.178, 2.699], [9.535, 9.663, 5.333], [2.396, 9.558, 1.024]], "Ti": [[2.641, 5.388, 6.82], [6.344, 2.796, 2.769], [10.505, 2.786, 10.01]]}}, "run_times": ["a learned potential's quench at 7 K/ps in LAMMPS, 4 melts to a run, 4 runs (400 atoms): 3,967 to 5,258 s each on 4 vCPUs (AMD EPYC).", "a learned potential's quench of 6 small cells in LAMMPS (78 atoms): 327 s on 4 vCPUs (AMD EPYC).", "r²SCAN relaxation, 6 runs (78 to 83 atoms): 53 to 210 s each on 16 vCPUs (AMD EPYC, Intel Xeon).", "r²SCAN single point, 6 runs (78 to 83 atoms): 10 to 21 s each on 16 vCPUs (AMD EPYC, Intel Xeon).", "HSE06 single point, 6 runs (78 to 83 atoms): 20 to 40 s each on 16 vCPUs (AMD EPYC, Intel Xeon)."]}